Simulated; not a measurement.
{"formula": "GdLuS3", "space_group": "Cmcm", "property": "Bader charges", "method": {"name": "r²SCAN, with Bader's analysis of the density", "program": "our DFT code", "known_error": "In our tests on over 100 crystals, our DFT code's and VASP's mean charges of an element differed by 0.01 e in the median, and by about 0.3 e at most, in perchlorates, where our DFT code's match a calculation with all the electrons."}, "notes": ["A Bader charge is not an oxidation state: in a salt it's usually smaller, and in an alloy it also counts how the atoms share the space.", "Our own script averages the atoms' charges, and gives any maximum of the density on a bond between two like atoms of a non-metal or metalloid to those atoms.", "The remaining notes are on the crystal's structure and ground state.", "r²SCAN can choose the wrong magnetic order, or give one to a crystal that really has none."], "caution": "The crystal's structure or ground state is in some doubt; see the notes after the results.", "structure": {"cell": {"a": 3.8, "b": 12.446, "c": 9.416}, "sites": [["Gd", "4c", 0, 0.2516, 0.25], ["Lu", "4a", 0, 0, 0], ["S", "4c", 0, 0.9086, 0.25], ["S", "8f", 0, 0.3571, 0.5666]], "relaxed_in": "r²SCAN", "starting_structure": "a guess, made by putting other elements into another crystal's structure, and relaxing or resizing it with learned potentials"}, "values": {"mean_charges_e": {"Gd": 1.95, "Lu": 1.98, "S": -1.31}, "mean_basin_volumes_Å3": {"Gd": 16.7, "Lu": 13.5, "S": 27.1}}, "ground_state": {"method": "r²SCAN", "program": "our DFT code", "energy_above_hull_meV_per_atom": 6, "magnetic_order": "ferromagnetic", "kind_of_order_is_decided_in_this_method": false}, "notes_on_the_results": {"notes": ["The remaining notes are on the crystal's structure and ground state.", "The crystal lies 6 meV per atom above another structure of this formula, one built by analogy with a form of SmLuSe₃, in space group P2_1/m.", "The magnetic order is undecided, since the lowest states are too close to rank with confidence.", "The gap depends on the order: in r²SCAN and on the same k-points, another state, with opposed spins and no net moment, has a gap that is 0.09 eV wider.", "At its size, the gap in r²SCAN is typically 20 to 40% too narrow, by our tests, and can be under half the real one."]}, "run_times": {"this_property": ["Our DFT code, r²SCAN single point with Bader charges (10 atoms, 160 k-points, spin-polarised): 93 s on 4 vCPUs (Intel Xeon)."]}}